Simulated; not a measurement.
{"formula": "La2Zn3In3", "space_group": "Pmmm", "property": "Bader charges", "method": {"name": "r²SCAN, with Bader's analysis of the density", "program": "our DFT code", "known_error": "In our tests on over 100 crystals, our DFT code's and VASP's mean charges of an element differed by 0.01 e in the median, and by about 0.3 e at most, in perchlorates, where our DFT code's match a calculation with all the electrons."}, "notes": ["Sites are numbered by element in the order of the structure's list, and are given only where an element's atoms differ by 0.05 e or more.", "A Bader charge is not an oxidation state: in a salt it's usually smaller, and in an alloy it also counts how the atoms share the space.", "Our own script averages the atoms' charges, and gives any maximum of the density on a bond between two like atoms of a non-metal or metalloid to those atoms.", "Electrons between the atoms, as in an electride, count as an atom's unless the density has a maximum there."], "structure": {"cell": {"a": 4.658, "b": 4.463, "c": 9.448}, "sites": [["La", "2q", 0, 0, 0.2434], ["Zn", "1e", 0, 0.5, 0], ["Zn", "2t", 0.5, 0.5, 0.2711], ["In", "1b", 0.5, 0, 0], ["In", "1d", 0.5, 0, 0.5], ["In", "1g", 0, 0.5, 0.5]], "relaxed_in": "r²SCAN", "starting_structure": "a guess, made by putting other elements into a known structure and scaling its cell"}, "values": {"mean_charges_e": {"La": 1.24, "Zn": -0.42, "In": -0.41}, "charges_of_unlike_sites_e": {"In1": -0.4, "In2": -0.37, "In3": -0.46}, "mean_basin_volumes_Å3": {"La": 23.5, "Zn": 22.7, "In": 27.1}}, "ground_state": {"method": "r²SCAN", "program": "our DFT code", "energy_above_hull_meV_per_atom": 200, "magnetic_order": "none"}, "run_times": {"this_property": ["Our DFT code, r²SCAN single point with Bader charges (8 atoms, 448 k-points): 29 s on 4 vCPUs (AMD EPYC)."]}}